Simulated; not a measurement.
{"property": "local vibrational modes of a defect", "host": "rhombohedral LaAlO₃", "formula": "LaAlO3", "defect": "N on a site of O paired with a vacancy of Al", "symbol": "N_O–v_Al", "charge": "+1", "space_group_of_the_host": "R-3c", "series": ["Local modes of N on a site of O paired with another defect, in rhombohedral LaAlO₃", "Local modes of N_O–v_Al in rhombohedral LaAlO₃, by charge", "Local modes of N_O–v_Al(+1) across hosts"], "method": "Every value is calculated by DFT, and not measured, in the plane-wave PAW program VASP 6.6.1, and is in the meta-GGA r²SCAN unless it's under another method's name. The cell has 80 sites, on the lattice of r²SCAN in our DFT code, with one mean-value k-point, a cutoff of 500 eV and the PAW files Al, La_GW, N_GW_new and O_GW_new. Its charge has a uniform background, and its forces no correction for that. Each run began with a rough one in PBEsol, from neutral atoms, whose mismatch in charge can set off a BRMIX warning there. The form and spin that it starts from were the lowest at this charge in HSE06, in a search of many sites, shapes and spins in our DFT code, on an earlier build, in which this charge is stable for some Fermi levels. That leaves out states whose carrier spreads into the host's bands. Such a search misses a lower form in about 4% of cases. r²SCAN relaxed that start, and moved the light atom (N#1) by ±0.02 Å along three axes. The other force constants began as the perfect supercell's in r²SCAN, with guessed springs for new bonds. Those that a local mode needs were then calculated, by further moves along it, until at least 95% of it lay along calculated moves. That analysis is by our own code. To compare methods, the screened hybrid HSE06 and the GGAs PBEsol and RPBE were each set to relax the defect in that cell, and to move it there along the highest of those modes, up to three (only the highest of a degenerate set), allowing for a small change in their shape. All keep that one lattice. Each method's own would change its values. There is no dispersion term, spin–orbit coupling, temperature or zero-point expansion of the lattice.", "lab_check": "For modes of heavier atoms, r²SCAN passed a check against 45 measured lines in semiconductors, with none in an oxide. It found no mode for one. Its harmonic values of the rest were 2.0% off on average and 9% at worst, and its changes between defects in one host were 8% off, with the right sign in 269 of the 270 that were over 3%. HSE06 was about 2% off, and PBEsol and RPBE 3 to 4% too low. Over both H and heavier atoms, 45 isotope shifts were 4.6% off. Most of the measured lines were read in abstracts, reviews and tables, and no mode in a gap of the host's bands was among them.", "known_error": "In 95 defects in oxides, nitrides and other crystals with wide gaps, a cell of about twice this size changed local modes by 0.5% on average and 2.6% at most, but for one that relaxed otherwise. A 2×2×2 k-mesh changed those of about 120 defects by 0.2% on average and 3% at most. Harder PAW files at 950 eV changed 115 defects' modes by 0.5% on average and 7% at most. Moving every atom changed three defects' by at most 0.2%. A mode near a band's edge can count as local in one cell and not in another, and one can be missed if it's weakly localised, above all in a gap, or if it lies mostly on a displaced neighbour. Under 1,000 cm⁻¹ HSE06's values, which come from its forces, are now and then rough. ", "definitions": "A local mode here lies outside the perfect crystal's phonon bands (over 1% above their top, or in a gap and 2.5% clear of them), and has at least 30% of its kinetic energy on the light atoms and their neighbours. The defect's other atoms may have modes of their own, which are given apart, and only where they were calculated and lie over 2% above the bands. The point group is that of the atoms within about 3 Å of the defect, to 0.05 Å. Modes that it makes degenerate are given as one, at their mean, since the cell's shape and its k-points can split them, and can lower the point group too. Wavenumbers are harmonic unless they're called anharmonic, and are for each element's commonest isotope. Whether a mode shows in infrared absorption or Raman scattering isn't calculated. A light atom's force constants and own wavenumbers are with every other atom held, along its three principal axes, and aren't lines of a spectrum. Its quartiles are those of the wavenumbers among which its kinetic energy along that axis is shared once all atoms move. Inside the host's bands these are rough, since they rest mostly on the perfect crystal's force constants, and are no sharp lines. A small v is a vacancy.", "structure_in_r²SCAN": {"shape": "One N lies between the sites, with 2 O at 1.34 to 1.38 Å and 3 La at 2.58 to 3.23 Å. A 6-fold site of Al is empty, 1.06 Å from the N. A 6-fold site of O is empty, 1.48 Å from the N. The two empty sites are 1.90 Å apart. Of the host's other atoms, these have drawn apart: Al–O from 1.90 to 2.51 Å.", "point_group": "C1", "atoms_Å": {"N#1": "0.000 0.000 0.000", "O#2": "0.596 -1.006 -0.650", "O#3": "-0.167 1.078 -0.851", "La#4": "-1.887 -1.487 -0.934", "La#5": "-1.675 1.816 1.365", "La#6": "1.062 0.231 -3.043"}, "largest_force_left_eV/Å": 0.009}, "electrons_in_r²SCAN": {"net_spin_μB": 1, "moments_in_the_atoms'_spheres_μB": {"N#1": 0.5, "O#2": 0.14, "O#3": 0.09}, "least_gap_within_one_spin_at_the_k_point_eV": 2.54, "energies_of_other_net_spins_above_it_unrelaxed_eV": {"3 μB": 4.39}}, "top_of_the_host's_phonon_bands_in_r²SCAN": "767 cm⁻¹, from the force constants of a perfect cell of 160 sites. Those lack the long-range field of the longest longitudinal optical waves, which may lie higher, or in a gap. Without that field a gap among the optical bands can also close, and a mode in it then isn't listed.", "local_modes": [{"r²SCAN_wavenumber_cm⁻¹": 1102, "degeneracy": 1, "lies": "44% above the host's phonon bands", "motion": "It mainly stretches O#2–N#1.", "shares_of_its_kinetic_energy": {"N#1": 0.56, "O#2": 0.34, "O#3": 0.1}, "moves_for_a_longest_of_1": {"N#1": "-0.45 0.29 0.84", "O#2": "0.35 -0.47 -0.43", "O#3": "0.02 0.24 -0.30"}, "changes_of_bonds_with_those_moves": {"N#1–O#2": 1.54, "N#1–O#3": 0.61, "N#1–La#4": 0.14, "N#1–La#5": -0.87, "N#1–La#6": 0.92}, "direction_of_N#1's_move": "32° from the c axis", "isotopes_in_r²SCAN": [{"change": "¹⁵N in place of ¹⁴N at N#1", "wavenumber_cm⁻¹": 1081, "shift_cm⁻¹": -20.7}, {"change": "¹⁸O in place of ¹⁶O at O#2", "wavenumber_cm⁻¹": 1081, "shift_cm⁻¹": -20.4}], "by_method_cm⁻¹": {"r²SCAN": 1102, "HSE06": 1181, "PBEsol": 1100, "RPBE": 1071}, "methods'_range_as_%_of_their_mean": 9.9}, {"r²SCAN_wavenumber_cm⁻¹": 870, "degeneracy": 1, "lies": "13% above the host's phonon bands", "motion": "N#1 moves to and fro between O#2 and O#3, lengthening one distance as it shortens the other: an asymmetric stretch.", "shares_of_its_kinetic_energy": {"N#1": 0.55, "O#3": 0.26, "O#2": 0.08}, "moves_for_a_longest_of_1": {"N#1": "0.15 -0.91 0.39", "O#2": "-0.20 0.29 0.05", "O#3": "0.00 0.47 -0.45"}, "changes_of_bonds_with_those_moves": {"N#1–O#2": -0.9, "N#1–O#3": 1.6, "N#1–La#4": -0.28, "N#1–La#5": 0.49, "N#1–La#6": 0.39}, "direction_of_N#1's_move": "67° from the c axis", "isotopes_in_r²SCAN": [{"change": "¹⁵N in place of ¹⁴N at N#1", "wavenumber_cm⁻¹": 854, "shift_cm⁻¹": -15.8}, {"change": "¹⁸O in place of ¹⁶O at O#3", "wavenumber_cm⁻¹": 857, "shift_cm⁻¹": -12.7}], "by_method_cm⁻¹": {"r²SCAN": 870, "HSE06": 979, "PBEsol": 881, "RPBE": 844}, "methods'_range_as_%_of_their_mean": 15.1}], "light_atoms_in_r²SCAN": [{"atom": "N#1", "neighbours_Å": {"O#2": 1.338, "O#3": 1.384, "La#4": 2.578, "La#5": 2.823, "La#6": 3.231}, "principal_axes": [{"axis": "-0.44 0.26 0.86", "force_constant_eV/Å²": 38.9, "own_wavenumber_cm⁻¹": 869, "quartiles_cm⁻¹": [290, 1100, 1100]}, {"axis": "-0.13 0.93 -0.35", "force_constant_eV/Å²": 24.6, "own_wavenumber_cm⁻¹": 691, "quartiles_cm⁻¹": [230, 870, 870]}, {"axis": "0.89 0.27 0.38", "force_constant_eV/Å²": 6.76, "own_wavenumber_cm⁻¹": 362, "quartiles_cm⁻¹": [340, 370, 390]}]}], "bonds_by_method_Å": {"mean from N#1 to O#2 and O#3": {"r²SCAN": 1.361, "HSE06": 1.342, "PBEsol": 1.357, "RPBE": 1.37}}, "host_crystal": {"primitive_cell_Å": ["-2.6844 1.5498 4.3704", "-2.6844 -1.5498 -4.3704", "0.0000 -3.0997 4.3704"], "supercell_matrices": {"80 sites": [[0, 0, 2], [2, 0, 0], [0, 2, 0]]}}, "run_times": ["r²SCAN relaxation, force constants and local modes, in VASP, in the small cell (79 atoms): 7,274 s on 16 vCPUs (Intel Xeon).", "HSE06 relaxation and displacements, in VASP, in the small cell (79 atoms): 12,354 s on 32 vCPUs (AMD EPYC).", "PBEsol relaxation and displacements, in VASP, in the small cell (79 atoms): 7,062 s on 16 vCPUs (AMD EPYC).", "RPBE relaxation and displacements, in VASP, in the small cell (79 atoms): 2,981 s on 16 vCPUs (Intel Xeon).", "r²SCAN single point at another spin, in VASP, in the small cell (79 atoms): 385 s on 16 vCPUs (AMD EPYC)."]}